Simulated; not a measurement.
{"property": "local vibrational modes of a defect", "host": "rock-salt MgO", "formula": "MgO", "defect": "a vacancy of O paired with an interstitial H", "symbol": "v_O–H_i", "charge": "+1", "space_group_of_the_host": "Fm-3m", "series": ["Local modes of an interstitial H paired with another defect, in rock-salt MgO", "Local modes of v_O–H_i in rock-salt MgO, by charge", "Local modes of v_O–H_i(+1) across hosts"], "method": "Every value is calculated by DFT, and not measured, in the plane-wave PAW program VASP 6.6.1, and is in the meta-GGA r²SCAN unless it's under another method's name. The cell has 78 sites, on the lattice of r²SCAN in our DFT code, with one mean-value k-point, a cutoff of 500 eV and the PAW files H_GW, Mg and O_GW_new. Its charge has a uniform background, and its forces no correction for that. Each run began with a rough one in PBEsol, from neutral atoms, whose mismatch in charge can set off a BRMIX warning there. The form and spin that it starts from were the lowest at this charge in HSE06, in a search of many sites, shapes and spins in our DFT code, on an earlier build, in which this charge is stable for some Fermi levels. That leaves out states whose carrier spreads into the host's bands. Such a search misses a lower form in about 4% of cases. r²SCAN relaxed that start, and moved the light atom (H#1) by ±0.02 Å along three axes. The other force constants began as the perfect supercell's in r²SCAN, with guessed springs for new bonds. Those that a local mode needs were then calculated, by further moves along it, until at least 95% of it lay along calculated moves. That analysis is by our own code. To compare methods, the screened hybrid HSE06 and the GGAs PBEsol and RPBE were each set to relax the defect in that cell, and to move it there along the highest of those modes, up to three (only the highest of a degenerate set), allowing for a small change in their shape. As a check, r²SCAN did the same in a larger cell, of 160 sites. All keep that one lattice. Each method's own would change its values. There is no dispersion term, spin–orbit coupling, temperature or zero-point expansion of the lattice.", "lab_check": "For modes of H, r²SCAN passed a check against 43 measured lines, mostly stretches, in Si, Ge, III–V and II–VI compounds and oxides. Taking the anharmonic fundamental where one is given, it was 3.3% off on average and 12% at worst, and its changes between defects in one host were 15% off, with the right sign in all 61 that were over 3%. Ten of those stretches have only a harmonic value, which was 5% too high on average. With the same anharmonic shifts, HSE06 was about 4% off (mostly too high), PBEsol 6% (mostly too low) and RPBE 3%. Over both H and heavier atoms, 45 isotope shifts were 4.6% off. Most of the measured lines were read in abstracts, reviews and tables, and no mode in a gap of the host's bands was among them.", "known_error": "In 95 defects in oxides, nitrides and other crystals with wide gaps, a cell of about twice this size changed local modes by 0.5% on average and 2.6% at most, but for one that relaxed otherwise. A 2×2×2 k-mesh changed those of about 120 defects by 0.2% on average and 3% at most. Harder PAW files at 950 eV changed 115 defects' modes by 0.5% on average and 7% at most. Moving every atom changed three defects' by at most 0.2%. A mode near a band's edge can count as local in one cell and not in another, and one can be missed if it's weakly localised, above all in a gap, or if it lies mostly on a displaced neighbour. Under 1,000 cm⁻¹ HSE06's values, which come from its forces, are now and then rough. ", "definitions": "A local mode here lies outside the perfect crystal's phonon bands (over 1% above their top, or in a gap and 2.5% clear of them), and has at least 30% of its kinetic energy on the light atoms and their neighbours. The defect's other atoms may have modes of their own, which are given apart, and only where they were calculated and lie over 2% above the bands. The point group is that of the atoms within about 3 Å of the defect, to 0.05 Å. Modes that it makes degenerate are given as one, at their mean, since the cell's shape and its k-points can split them, and can lower the point group too. Wavenumbers are harmonic unless they're called anharmonic, and are for each element's commonest isotope. Whether a mode shows in infrared absorption or Raman scattering isn't calculated. A light atom's force constants and own wavenumbers are with every other atom held, along its three principal axes, and aren't lines of a spectrum. Its quartiles are those of the wavenumbers among which its kinetic energy along that axis is shared once all atoms move. Inside the host's bands these are rough, since they rest mostly on the perfect crystal's force constants, and are no sharp lines. A small v is a vacancy.", "notes": ["In the search the H simply filled the vacancy's site, so this is substitutional H."], "structure_in_r²SCAN": {"shape": "One H lies on a 6-fold site of O, with 6 Mg at 2.20 Å.", "point_group": "Oh", "atoms_Å": {"H#1": "0.000 0.000 0.000", "Mg#2": "-2.200 0.001 0.000", "Mg#3": "2.200 -0.001 0.000", "Mg#4": "-0.001 -2.200 0.000", "Mg#5": "0.001 2.201 0.000", "Mg#6": "0.000 0.000 -2.203", "Mg#7": "0.000 0.000 2.203"}, "largest_force_left_eV/Å": 0.004}, "electrons_in_r²SCAN": {"net_spin_μB": 0, "least_gap_within_one_spin_at_the_k_point_eV": 6.47, "energies_of_other_net_spins_above_it_unrelaxed_eV": {"2 μB": 6.44}}, "top_of_the_host's_phonon_bands_in_r²SCAN": "703 cm⁻¹, from the force constants of a perfect cell of 160 sites. Those lack the long-range field of the longest longitudinal optical waves, which may lie higher, or in a gap. Without that field a gap among the optical bands can also close, and a mode in it then isn't listed.", "local_modes": [{"r²SCAN_wavenumber_cm⁻¹": 1005, "degeneracy": 3, "split_in_this_cell_into_cm⁻¹": [1009, 1006, 999], "lies": "43% above the host's phonon bands", "shares_of_its_kinetic_energy": {"H#1": 0.95}, "isotopes_in_r²SCAN": [{"change": "D in place of H at H#1", "wavenumber_cm⁻¹": 737, "shift_cm⁻¹": -267.7, "ratio_of_H's_to_D's": 1.363}], "by_method_cm⁻¹": {"r²SCAN": 1009, "HSE06": 1004, "PBEsol": 980, "RPBE": 1011, "r²SCAN in the larger cell": 999}, "methods'_range_as_%_of_their_mean": 3.1}], "light_atoms_in_r²SCAN": [{"atom": "H#1", "neighbours_Å": {"Mg#2": 2.2, "Mg#4": 2.2, "Mg#3": 2.2, "Mg#5": 2.201, "Mg#6": 2.203, "Mg#7": 2.203}, "principal_axes": [{"axis": "-0.59 -0.79 -0.15", "force_constant_eV/Å²": 3.64, "own_wavenumber_cm⁻¹": 991, "quartiles_cm⁻¹": [1010, 1010, 1010]}, {"axis": "-0.81 0.57 0.14", "force_constant_eV/Å²": 3.62, "own_wavenumber_cm⁻¹": 988, "quartiles_cm⁻¹": [1010, 1010, 1010]}, {"axis": "0.03 -0.20 0.98", "force_constant_eV/Å²": 3.57, "own_wavenumber_cm⁻¹": 982, "quartiles_cm⁻¹": [1000, 1000, 1000]}], "harmonic_zero_point_energy_saved_by_D_meV": 53}], "bonds_by_method_Å": {"mean from H#1 to Mg#2, Mg#4, Mg#3, Mg#5, Mg#6 and Mg#7": {"r²SCAN": 2.201, "HSE06": 2.201, "PBEsol": 2.197, "RPBE": 2.189, "r²SCAN in the larger cell": 2.203}}, "host_crystal": {"primitive_cell_Å": ["2.1019 -2.1019 0.0000", "-2.1019 0.0000 -2.1019", "2.1019 2.1019 0.0000"], "supercell_matrices": {"78 sites": [[-1, 3, 1], [1, 3, 4], [4, 3, 2]]}}, "run_times": ["r²SCAN relaxation, force constants and local modes, in VASP, in the small cell (78 atoms): 935 s on 16 vCPUs (AMD EPYC).", "HSE06 relaxation and displacements, in VASP, in the small cell (78 atoms): 356 s on 32 vCPUs (AMD EPYC).", "PBEsol relaxation and displacements, in VASP, in the small cell (78 atoms): 108 s on 16 vCPUs (Intel Xeon).", "RPBE relaxation and displacements, in VASP, in the small cell (78 atoms): 87 s on 16 vCPUs (Intel Xeon).", "r²SCAN relaxation and displacements, in VASP, in the main cell (160 atoms): 1,800 s on 16 vCPUs (AMD EPYC).", "r²SCAN single point at another spin, in VASP, in the small cell (78 atoms): 101 s on 16 vCPUs (AMD EPYC)."]}